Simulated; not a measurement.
{"title": "Ordered monolayers of R–SH (R = phenyl) on bare α-Al₂O₃(0001)", "method": "Plane-wave PAW DFT in VASP 6.6.1, at 0 K with no vibrations. rev-vdW-DF2 relaxed the structures, and r²SCAN+rVV10, optB88-vdW and BEEF-vdW are single points on those. The three vdW-DFs use VASP's recommended PAW datasets at 500 eV, and r²SCAN+rVV10 harder ones at 600 eV. The single points have real-space projectors, a dipole correction and on a metal a finer mesh of k-points than the relaxations. Smearing is Gaussian, of 0.15 eV on a metal and otherwise 0.03, and energies are extrapolated to none. At each density, rigid molecules with extended chains were packed from random starts, the learned potential PET-MAD-S with D3 relaxed and varied the best of those, and DFT relaxed the lowest few. The free molecule is the lowest of up to four conformers, with its chain extended. A second search on the potential began from the lowest arrangements of the heads and their protons that it had found with ethyl tails.", "known_errors": "This kind of calculation missed our marks against measured monolayers, each of which was compared at its measured density, or else at the one with the lowest energy per molecule. For 33 layers the change of work function was off by 0.5 to 0.6 eV (69 to 87%, by the functional), mostly too negative, which is about as poor as guessing one value. Only 8 of those were measured from a clean face, and there rev-vdW-DF2 was off by 0.4 eV (56%). The tilts of 22 were off by 23° (109%), mostly too large. The thicknesses of 13 were off by 18%, and the densities of 18 by 19%, both mostly too small. The energies are unchecked. A second, harder search of 55 random layers found a packing over 0.1 eV lower for 3 of them, by up to 0.3 eV (16%). It moved their changes of work function, which depend strongly on the packing, by about 0.14 eV (12%) on average, and by up to 1.6 eV. Finer k-points moved 16 layers' energies by at most 0.02 eV (0.3% on average). The layer is a perfect crystal with at most three molecules in its cell, on a flat face. So small a cell can space the heads unevenly, which overstates a layer's crowding. A real layer has disordered chains, domains and pinholes, and may rebuild the face, as thiolates do on Cu, Ag and Au by binding adatoms. The search started from the stated form of the head, with acidic protons free to move, so another form may be lower. No barrier to forming the layer, or to its falling apart, was calculated. The energies leave out the entropy that a gas loses on binding, and any solvent, so they don't by themselves say which density forms. ", "face": {"name": "bare α-Al₂O₃(0001)", "made": "The slab was cut from the bulk crystal, with 4 Al–O₃–Al layers, of which the lowest is held. Its back is bare and relaxed. It keeps the lattice constants of r²SCAN+rVV10, and was relaxed again in each layer's own cell."}, "molecule": {"formula": "C₆H₆S", "smiles": "Sc1ccccc1", "R": "phenyl"}, "equation": "R–SH → RS* + H*", "notation": "* marks what is on the face, and a negative energy is downhill from the clean face and the gas. The H* is on one of the face's anions. A tilt is from the face's normal, and the thickness runs from the clean face's highest atom to each molecule's highest, both other than H, and is averaged over the cell's molecules. The change of work function is that of the vacuum level over the face, against that under the slab. It leaves out band bending.", "layers": [{"molecules_per_nm²": 5.11, "area_per_molecule_Å²": 19.6, "molecules_in_the_cell": 2, "k_points": "2×4", "energy_of_the_equation_per_molecule_eV": {"rev-vdW-DF2": -1.51, "r²SCAN+rVV10": -1.61, "optB88-vdW": -1.71, "BEEF-vdW": -1.12}, "energy_per_area_in_rev-vdW-DF2_eV_per_nm²": -7.7, "change_of_work_function_eV": {"rev-vdW-DF2": 0.5, "r²SCAN+rVV10": 0.6, "optB88-vdW": 0.52, "BEEF-vdW": 0.64}, "tilt_of_each_tail_degrees": [20, 22], "thickness_Å": 6.6, "each_molecule's_bonds_to_the_face_Å": ["S–Al 2.23", "S–Al 2.23"], "packings_relaxed_with_the_potential": 331, "DFT's_other_packings_above_it_eV_per_molecule": [0.05, 0.06, 0.08]}, {"molecules_per_nm²": 3.41, "area_per_molecule_Å²": 29.3, "molecules_in_the_cell": 2, "k_points": "3×3", "energy_of_the_equation_per_molecule_eV": {"rev-vdW-DF2": -1.92, "r²SCAN+rVV10": -2.05, "optB88-vdW": -2.12, "BEEF-vdW": -1.56}, "energy_per_area_in_rev-vdW-DF2_eV_per_nm²": -6.6, "change_of_work_function_eV": {"rev-vdW-DF2": -0.01, "r²SCAN+rVV10": 0.06, "optB88-vdW": 0.0, "BEEF-vdW": 0.07}, "tilt_of_each_tail_degrees": [42, 83], "thickness_Å": 4.9, "each_molecule's_bonds_to_the_face_Å": ["S–Al 2.24", "S–Al 2.27, C–Al 2.28"], "packings_relaxed_with_the_potential": 355, "DFT's_other_packings_above_it_eV_per_molecule": [0.01, 0.06, 0.08]}, {"molecules_per_nm²": 2.56, "area_per_molecule_Å²": 39.1, "molecules_in_the_cell": 1, "k_points": "2×4", "energy_of_the_equation_per_molecule_eV": {"rev-vdW-DF2": -2.19, "r²SCAN+rVV10": -2.34, "optB88-vdW": -2.4, "BEEF-vdW": -1.77}, "energy_per_area_in_rev-vdW-DF2_eV_per_nm²": -5.6, "change_of_work_function_eV": {"rev-vdW-DF2": -0.51, "r²SCAN+rVV10": -0.45, "optB88-vdW": -0.51, "BEEF-vdW": -0.46}, "tilt_of_each_tail_degrees": [80], "thickness_Å": 4.0, "each_molecule's_bonds_to_the_face_Å": ["S–Al 2.30, C–Al 2.38"], "packings_relaxed_with_the_potential": 157, "DFT's_other_packings_above_it_eV_per_molecule": [0.08, 0.16]}], "between_the_densities": {"molecules_per_nm²_with_the_lowest_energy_per_molecule": {"rev-vdW-DF2": 2.56, "r²SCAN+rVV10": 2.56, "optB88-vdW": 2.56, "BEEF-vdW": 2.56}, "one_density_is_within_0.05_eV_of_the_lowest_in_every_method": true, "energy_of_each_added_molecule_eV": {"from 2.56 to 3.41 per nm²": {"rev-vdW-DF2": -1.1, "r²SCAN+rVV10": -1.2, "optB88-vdW": -1.3, "BEEF-vdW": -0.9}, "from 3.41 to 5.11 per nm²": {"rev-vdW-DF2": -0.7, "r²SCAN+rVV10": -0.7, "optB88-vdW": -0.9, "BEEF-vdW": -0.2}}, "note": "An added molecule's energy is a small difference between two layers, which magnifies their errors several times."}, "structure_of_one_layer": {"molecules_per_nm²": 5.11, "cell_Å": [[2.695, 7.779, 0.0], [-4.491, 1.556, 0.0], [0.0, 0.0, 30.0]], "atoms_Å": ["Al -4.49 1.56 1.00 held", "O -1.57 0.59 1.14 held", "O -0.62 3.01 1.14 held", "O -3.19 2.62 1.14 held", "Al -3.59 4.15 2.00 held", "Al -1.80 2.07 2.30", "O 0.61 4.04 3.29", "O -0.22 1.63 3.30", "O -2.19 3.66 3.31", "Al 0.01 0.00 4.18", "Al 0.90 2.59 4.64", "O -0.61 3.24 5.52", "O -3.40 2.48 5.51", "O 1.27 8.29 5.49", "Al -1.78 2.11 6.43", "Al -0.10 0.00 6.79", "O -2.16 3.54 7.55", "O -3.08 1.06 7.89", "O -0.47 1.53 7.65", "Al 0.84 2.43 8.36", "Al -0.90 4.67 1.00 held", "O -2.47 5.26 1.14 held", "O -1.52 7.68 1.14 held", "O 0.40 5.74 1.14 held", "Al 0.00 7.26 2.00 held", "Al -2.69 6.74 2.30", "O -0.29 8.71 3.29", "O -1.11 6.29 3.30", "O 1.40 6.78 3.31", "Al -0.89 4.67 4.18", "Al -0.00 7.25 4.64", "O -1.50 7.91 5.52", "O 0.20 5.59 5.51", "O -2.32 5.18 5.49", "Al 1.82 5.22 6.42", "Al -0.99 4.67 6.79", "O 1.43 6.65 7.55", "O 0.51 4.18 7.91", "O -1.36 6.20 7.66", "Al -0.05 7.11 8.37", "S -2.77 3.25 10.27", "C -3.62 3.37 11.82", "C -4.42 4.46 12.17", "C -4.88 4.59 13.48", "C -4.53 3.65 14.46", "C -3.74 2.56 14.10", "C -3.29 2.41 12.79", "H -4.66 5.23 11.43", "H -5.50 5.44 13.75", "H -4.88 3.77 15.48", "H -3.46 1.80 14.84", "H -2.67 1.55 12.52", "S 0.89 6.50 10.30", "C 0.03 6.59 11.85", "C -1.29 6.17 12.08", "C -1.80 6.19 13.38", "C -1.02 6.62 14.45", "C 0.30 7.03 14.23", "C 0.81 7.02 12.93", "H -1.90 5.80 11.25", "H -2.82 5.87 13.55", "H -1.43 6.62 15.46", "H 0.93 7.36 15.05", "H 1.83 7.35 12.75", "H -2.97 1.64 8.71", "H 0.66 4.76 8.71"]}, "run_times": ["rev-vdW-DF2 relaxation of a molecule in VASP, with the learned potential PET-MAD-S choosing the steps (13 atoms): 258 s on 32 vCPUs (AMD EPYC).", "single points of a molecule in VASP, in rev-vdW-DF2, optB88-vdW, BEEF-vdW (13 atoms): 193 s on 32 vCPUs (AMD EPYC).", "single points of a molecule in VASP, in r²SCAN+rVV10 (13 atoms): 223 s on 32 vCPUs (AMD EPYC).", "search over packings with the learned potential PET-MAD-S and D3, 12 runs (58 to 86 atoms): 268 to 726 s each on 32 vCPUs (AMD EPYC, Intel Xeon).", "rev-vdW-DF2 relaxation in VASP, with the learned potential PET-MAD-S choosing the steps, 14 runs (53 to 86 atoms): 355 to 2,406 s each on 32 vCPUs (AMD EPYC, Intel Xeon).", "rev-vdW-DF2 relaxation in VASP, with the learned potential PET-MAD-S choosing the steps, 3 runs (40 atoms): 460 to 590 s each on 16 vCPUs (AMD EPYC).", "single points in VASP, in rev-vdW-DF2, optB88-vdW, BEEF-vdW, 4 runs (53 to 86 atoms): 295 to 517 s each on 32 vCPUs (AMD EPYC, Intel Xeon).", "single points in VASP, in r²SCAN+rVV10, 5 runs (40 to 86 atoms): 438 to 2,778 s each on 32 vCPUs (AMD EPYC, Intel Xeon).", "single points in VASP, in rev-vdW-DF2, with spin, 3 runs (53 to 86 atoms): 290 to 603 s each on 32 vCPUs (AMD EPYC, Intel Xeon).", "single points in VASP, in rev-vdW-DF2, optB88-vdW, BEEF-vdW (40 atoms): 376 s on 16 vCPUs (Intel Xeon).", "search over packings with the learned potential PET-MAD-S and D3, 6 runs (49 to 53 atoms): 164 to 329 s each on 16 vCPUs (AMD EPYC, Intel Xeon)."]}